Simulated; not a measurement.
{"property": "segregation of a dopant, solute or vacancy to a planar fault", "host": "GaP", "host_structure": "zinc-blende", "fault": "intrinsic stacking fault on (1 1 1)", "guest": "O on a site of P, at a charge of +1", "series": ["Guests on sites of P at the intrinsic stacking fault on (1 1 1) in zinc-blende GaP"], "definition": "A segregation energy is that of the cell with the guest at a site, less that with it at the reference, 12.2 Å from the fault's middle. A negative one means that the fault binds the guest. The cell has a uniform background of opposite charge, and no free carriers. The record is for this charge alone, which needn't be the stable one. The fault is polar: in r²SCAN an electron's potential energy steps by −0.003 eV across it, as the height rises towards the cation face. So a positive guest lies 0.003 eV higher anywhere above the fault, until free carriers screen the step. Its energies are shifted to count from the crystal on the other side, with the repeated cell's own field taken out. Every method takes r²SCAN's step, so they agree more than they otherwise would. ", "method": "r²SCAN in VASP 6.6.1, with plane waves and PAW, in a fixed periodic cell of 192 sites, in which the faults lie 25 Å apart and the guest 13.4 Å from its images. The learned potential PET-MAD, which knows no charge, relaxed 24 starts, with the guest or its neighbours pushed off each site. r²SCAN relaxed every atom, from each ideal site and from a form off it, and from six pushes of the guest or a neighbour, shaken and without symmetry. It took the PAW files P, Ga and O, and our own optimiser moved the atoms. Any Bader charges are critic2's, on VASP's grid, and any moments are within the PAW spheres. The plane waves had a cutoff of 500 eV, with Gaussian smearing of 0.01 eV, and energies are taken to zero width. The k-mesh was 2×2×1, shifted off Γ. Each final structure was run with and without spin, unless it had closed shells and a gap of over 0.4 eV, and the lower state kept. HSE06 and PBEsol repeated the main sites as single points on r²SCAN's structures, at 500 and 500 eV. The structures were scaled by 1.001 for PBEsol, which brings the pure host to that functional's own volume. HSE06 began from r²SCAN's spin, at the one k-point (¼, ¼, ¼) and with a coarser grid for the orbitals, and its energies add r²SCAN's change from those to its own mesh and grid. There is no spin–orbit coupling, and no vibration or temperature. Neighbours are listed out to 2.89 Å, or to 1.22 times the nearest one's distance if that is more. The clean fault's and the perfect crystal's values are from smaller cells, with their own meshes and cutoffs. VASP's warning BRMIX is harmless where it comes from starting a charged cell with neutral atoms' densities.", "known_errors": "No segregation energy has been checked against a measurement. Wider or longer cells moved ten guests' energies by 0.003 eV (3%) on average, and at most by 0.019. A search with about three times the starts, and harder shakes, changed one of 32 cases drawn at random by over 0.01 eV: an interstitial H, by 0.08. None of those guests had a lone pair. Any checks and tests that are quoted were made in another program, our DFT code, on like cells. On 33 cases in semiconductors, the two programs' segregation energies differed on average by 0.005 eV (2%) in r²SCAN and 0.004 (2%) in HSE06, and at most by 0.04 of 1.5 eV.", "segregation_energy_on_the_site_nearest_the_fault's_middle_eV": {"r2SCAN": -0.008, "HSE06": -0.017, "PBEsol": -0.006}, "agreement": "A method is within 0.01 of zero, so the sign is unsure. They span 0.011, or 106% of their mean size.", "lowest_site_near_the_fault": {"height_ang": 2.78, "segregation_energy_eV": {"r2SCAN": -0.018, "HSE06": -0.029, "PBEsol": -0.017}}, "sites": [{"height_ang": -0.4, "segregation_energy_eV": {"r2SCAN": -0.008, "HSE06": -0.017, "PBEsol": -0.006}, "r2SCAN": {"without_the_guest": {"stacking": "hexagonal", "neighbours_ang": "3 Ga at 2.369, 1 Ga at 2.377"}, "neighbours_ang": "2 Ga at 2.018, 1 Ga at 2.027", "move_off_the_site_ang": 0.43, "bader_charge_e": -1.2, "gap_on_a_mesh_that_misses_the_band_edges_eV": 1.36}}, {"height_ang": 2.78, "segregation_energy_eV": {"r2SCAN": -0.018, "HSE06": -0.029, "PBEsol": -0.017}, "r2SCAN": {"without_the_guest": {"stacking": "hexagonal", "neighbours_ang": "3 Ga at 2.368, 1 Ga at 2.377"}, "neighbours_ang": "3 Ga at 2.021", "move_off_the_site_ang": 0.43, "bader_charge_e": -1.2, "gap_on_a_mesh_that_misses_the_band_edges_eV": 1.43}}, {"height_ang": -3.57, "segregation_energy_eV": {"r2SCAN": 0.02}, "r2SCAN": {"without_the_guest": {"stacking": "cubic", "neighbours_ang": "4 Ga at 2.368"}, "neighbours_ang": "2 Ga at 2.026, 1 Ga at 2.033", "move_off_the_site_ang": 0.38, "bader_charge_e": -1.2, "gap_on_a_mesh_that_misses_the_band_edges_eV": 1.34}}, {"height_ang": 5.93, "segregation_energy_eV": {"r2SCAN": 0.014}, "r2SCAN": {"without_the_guest": {"stacking": "cubic", "neighbours_ang": "4 Ga at 2.367"}, "neighbours_ang": "3 Ga at 2.027", "move_off_the_site_ang": 0.38, "bader_charge_e": -1.2, "gap_on_a_mesh_that_misses_the_band_edges_eV": 1.37}}, {"height_ang": -9.88, "segregation_energy_eV": {"r2SCAN": 0.001}, "r2SCAN": {"without_the_guest": {"stacking": "cubic", "neighbours_ang": "4 Ga at 2.367"}, "neighbours_ang": "3 Ga at 2.028", "move_off_the_site_ang": 0.38, "bader_charge_e": -1.2, "gap_on_a_mesh_that_misses_the_band_edges_eV": 1.36}}, {"height_ang": 12.24, "role": "the reference", "stands_at_eV": 0.003, "r2SCAN": {"without_the_guest": {"stacking": "cubic", "neighbours_ang": "4 Ga at 2.367"}, "neighbours_ang": "3 Ga at 2.027", "move_off_the_site_ang": 0.38, "bader_charge_e": -1.2, "gap_on_a_mesh_that_misses_the_band_edges_eV": 1.35}}], "clean_fault_r2SCAN": {"energy_mJ_per_m2": 45.1, "expansion_along_the_normal_ang": 0.031, "volume_for_each_site_ang3": 20.44}, "perfect_crystal_r2SCAN": {"space_group": "F-43m (216)", "unstrained_cell_to_which_the_indices_refer": {"a_ang": 5.466, "b_ang": 5.466, "c_ang": 5.466, "alpha": 90.0, "beta": 90.0, "gamma": 90.0}, "bulk_modulus_at_fixed_shape_and_sites_GPa": 91, "unstrained_gap_on_its_own_denser_mesh_eV": 1.9}, "structures_r2SCAN": {"about": "The atoms are those nearest the guest, in Å from it, with z along the fault's normal.", "cell_ang": [[11.596, -6.695, 0.0], [0.0, 13.39, 0.0], [0.0, 0.0, 25.28]], "at_a_height_of_-0.4_ang": ["O 0.000 0.000 0.000", "Ga 0.262 -1.835 0.799", "Ga -1.458 1.144 0.800", "Ga 0.244 0.140 -2.008", "Ga 2.628 1.517 1.067", "P -1.600 -3.125 0.113", "P -3.507 0.176 0.112", "P -1.591 1.299 -2.975", "P 0.330 -2.028 -2.975", "P -1.515 3.456 0.125", "P 2.236 -3.040 0.125", "P 0.358 -1.965 3.207", "P -1.522 1.291 3.207", "P 2.196 1.267 -2.909", "Ga 0.350 0.201 4.115", "Ga -3.537 -2.043 0.923", "Ga -3.549 0.186 -2.258", "Ga -1.613 -3.168 -2.258", "P 2.281 3.596 0.123", "P 4.255 0.176 0.123", "P 2.313 1.335 3.353"], "at_the_reference": ["O 0.000 0.000 0.000", "Ga 1.483 -1.129 0.793", "Ga -0.222 -0.129 -2.012", "Ga -0.236 1.850 0.795", "Ga -2.559 -1.479 1.040", "P 1.628 3.138 0.104", "P 3.532 -0.160 0.104", "P 1.640 0.946 -2.997", "P 1.553 -1.263 3.188", "P -0.316 1.975 3.189", "P -2.178 0.915 -2.935", "P -0.296 -2.344 -2.935", "P -2.194 3.073 0.117", "P 1.565 -3.437 0.117", "P -4.212 -0.160 0.110", "P -2.254 -1.303 3.317", "Ga 3.566 2.058 0.912", "P -2.244 -3.569 0.110", "Ga 1.646 3.187 -2.257", "Ga 3.584 -0.169 -2.257"]}, "run_times": ["r²SCAN relaxation of the perfect crystal, in VASP (2 atoms): 101 s on 16 vCPUs (AMD EPYC).", "r²SCAN relaxation of a fault, with single points of it and of the perfect crystal, in VASP, 2 runs (16 to 28 atoms): 379 to 705 s each on 32 vCPUs (AMD EPYC).", "a search of a guest's sites and forms on the learned potential PET-MAD (192 atoms): 68 s on 16 vCPUs (Intel Xeon).", "r²SCAN runs of the wide cell without a guest, in VASP, 2 runs (192 atoms): 598 to 2,044 s each on 32 vCPUs (AMD EPYC, Intel Xeon).", "r²SCAN relaxation and single point of a guest at one site, in VASP, 48 runs (192 atoms): 2,906 to 14,462 s each on 32 vCPUs (AMD EPYC, Intel Xeon).", "HSE06 single points on r²SCAN's structures, in VASP, 3 runs (192 atoms): 2,843 to 3,609 s each on 32 vCPUs (AMD EPYC, Intel Xeon).", "PBEsol search for the perfect crystal's volume, in VASP (2 atoms): 11 s on 16 vCPUs (AMD EPYC).", "PBEsol single points on r²SCAN's structures, in VASP, 3 runs (192 atoms): 481 to 696 s each on 32 vCPUs (Intel Xeon)."]}